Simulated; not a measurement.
{"film": "CoSi2", "space_group": "Fm-3m (225)", "method": "Exact exchange with the random phase approximation (RPA) on PBEsol's orbitals, in our DFT code, on rev-vdW-DF2's structures, with a screening cutoff of 400 eV whose convergence wasn't tested. Fermi–Dirac smearing of 0.1 eV is roughly taken out by the mean of the energy and the free energy, which wasn't tested against narrower widths. The RPA's values haven't been checked against measurements. The functionals beside it: Plane-wave PAW DFT in our DFT code, with no Hubbard U or spin–orbit coupling. rev-vdW-DF2 made the structures, and the other functionals are single points on those. Each energy had a search for lower electronic states, and is extrapolated to no smearing. optB88-vdW is close kin to rev-vdW-DF2, so their agreement shows little, and RPBE has no dispersion, which leaves layered and molecular crystals strained or unbound. VASP repeats three of the functionals on the same structures and meshes, at 600 eV, with its GW datasets for the transition metals, as the lower of runs with and without spin.", "doubt": "It's counted from ferromagnetic Co, for which the RPA is more doubtful.", "static_energy_of_formation_from_the_solid_elements_in_eV_an_atom": {"by_mesh": [{"k_meshes": {"CoSi2": "7×7×7", "Co": "10×10×5", "Si": "7×7×7"}, "RPA": -0.341}, {"k_meshes": {"CoSi2": "9×9×9", "Co": "13×13×7", "Si": "9×9×9"}, "RPA": -0.342}, {"k_meshes": {"CoSi2": "11×11×11", "Co": "15×15×8", "Si": "11×11×11"}, "RPA": -0.342}], "functionals": {"rev-vdW-DF2": -0.441, "r²SCAN+rVV10": -0.422, "optB88-vdW": -0.359, "RPBE": -0.417}, "functionals_in_VASP": {"rev-vdW-DF2": -0.459, "r²SCAN+rVV10": -0.418, "optB88-vdW": -0.365}}, "VASP's_as_a_percentage_of_dft's": {"rev-vdW-DF2": 104.1, "r²SCAN+rVV10": 99.1, "optB88-vdW": 101.7}, "functionals_as_percentages_of_the_RPA_on_its_finest_mesh": {"rev-vdW-DF2": 129, "r²SCAN+rVV10": 123, "optB88-vdW": 105, "RPBE": 122}, "structure_in_rev-vdW-DF2": {"cell": {"a_Å": 3.782, "b_Å": 3.782, "c_Å": 3.782, "alpha": 60.0, "beta": 60.0, "gamma": 60.0}, "fractional_positions": "Co 0.0000 0.0000 0.0000; Si 0.7500 0.7500 0.7500; Si 0.2500 0.2500 0.2500"}, "run_times": ["the RPA on PBEsol's orbitals, in our DFT code, 8 runs (2 to 3 atoms): 8 to 11 s each on one H100.", "the RPA on PBEsol's orbitals, in our DFT code (2 atoms): 18 s on one H200."]}